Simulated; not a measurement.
{"series": "Competing phases: perovskite SrTiO₃ with 2 Ca for Sr and 2 M for Ti in 8 formula units, with its cations in a quasi-random order, stress-free", "what_changes": "M", "about": "These values are gathered from the members' own records, and the series may have further members that aren't given here. A pair of members is compared in the methods that have both. The methods disagree on it if two put it in opposite orders, each by more than any stated margin, and it's otherwise too close to tell if one is within that margin. Signs are counted likewise. A percentage is null where the mean size is within the margin. Agreement between methods doesn't show that they're right.", "quantities": [{"quantity": "its energy over the compounds into which it could split, in meV per formula unit", "methods_and_checks": ["DFT in VASP at 0 K, in small ordered cells, from structures that the learned potential PET-MAD proposed. Each functional has its own relaxations, but for HSE06, which is on the r²SCAN+rVV10 structures. For such cells it has no check against measurements. A doped cell is one arrangement in one shape of cell, either of which can decide the sign of a change."], "members": [{"member": "Hf", "note": "As the cell repeats, its added Ca and Hf atoms form endless rows of sites under 4 Å apart. ", "r²SCAN+rVV10": 106.4, "PBEsol": 96.3, "LDA": 111.2, "HSE06": 98.5}, {"member": "Zr", "note": "As the cell repeats, its added Ca and Zr atoms form endless rows of sites under 4 Å apart. ", "r²SCAN+rVV10": 116.6, "PBEsol": 101.7, "LDA": 118.7, "HSE06": 104.6}], "agreement": {"margin": 1.5, "all methods": {"on_each_member's_sign": {"agree": 2, "disagree": 0}, "on_each_pair's_order": {"agree": 1, "disagree": 0}}, "PBEsol against r²SCAN+rVV10": {"on_each_member's_sign": {"agree": 2, "disagree": 0}, "on_each_pair's_order": {"agree": 1, "disagree": 0}, "mean_difference": -12.5, "mean_absolute_difference_as_percent_of_the_mean_size": 11.2, "mean_absolute_difference_in_changes_between_members_as_percent_of_their_mean_size": 47.1}, "LDA against r²SCAN+rVV10": {"on_each_member's_sign": {"agree": 2, "disagree": 0}, "on_each_pair's_order": {"agree": 1, "disagree": 0}, "mean_difference": 3.45, "mean_absolute_difference_as_percent_of_the_mean_size": 3.1, "mean_absolute_difference_in_changes_between_members_as_percent_of_their_mean_size": 26.5}, "HSE06 against r²SCAN+rVV10": {"on_each_member's_sign": {"agree": 2, "disagree": 0}, "on_each_pair's_order": {"agree": 1, "disagree": 0}, "mean_difference": -9.95, "mean_absolute_difference_as_percent_of_the_mean_size": 8.9, "mean_absolute_difference_in_changes_between_members_as_percent_of_their_mean_size": 40.2}}}]}